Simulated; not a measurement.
{"material": "R-3m KLaO₂(10-14) on P2₁/m HfSe₃(001)", "family": "junctions of semiconductors and insulators", "design": {"substrate": "HfSe3", "film": "KLaO2", "fit": 1}, "method": "One abrupt interface between two stoichiometric slabs in vacuum, at 0 K, with the film strained to the substrate. Indices are on the axes of each space group's standard setting. Each crystal was relaxed beforehand in r²SCAN+rVV10 in VASP. The learned potential PET-MAD ranked its faces and endings, and with D3 chose the arrangement, and but for magnetic metals and some other magnets set the film's thinning and inner displacements and each slab's far face, which DFT holds as they are. r²SCAN+rVV10 in our DFT code (PAW, 480 eV, dipole correction) relaxed up to 6 Å on each side of the interface, and the same atoms of each slab alone, for up to three pairs of endings. The values are those of the pair with the highest work of separation less the cost of its two cuts, which is the potential's less what the bare slabs gain in DFT. Band edges are those of the unstrained bulk crystals in HSE06, plus any spin–orbit shift from r²SCAN in VASP, lined up by the atoms' potentials in each slab's middle, and followed to the interface along any field there.", "check_against_measurements": {"summary": "The valence offsets were compared with published measurements on 103 pairs, whatever face was measured, and the conduction offsets on 40, many of them derived from measured gaps. They were 0.91 and 0.93 eV off (root mean square). Half of the valence offsets were within 0.38 eV, but 19 missed by over 1 eV, and the worst by 3.9 eV. Sorted afterwards, those with a face that is said to be made neutral by a partly filled plane, or with a warning of a field, did no better than predicting no change, and those with a gap of over 6 eV were about 1.2 eV off. The work and the dipole are unchecked. About a fifth of the library was added after this comparison: most of its magnets, ordered alloys and semimetals, every crystal of over 24 atoms, and those with Pr, Nd or a noble gas.", "properties": {"valence offset": {"bar": "missed, with a mean error in a change of 0.92 eV, against a bar of 0.35 and 1.76 for predicting no change", "least_change_taken_as_resolved": "0.95 eV"}, "conduction offset": {"bar": "missed, with a mean error in a change of 0.70 eV, against a bar of 0.35 and 1.42 for predicting no change", "least_change_taken_as_resolved": "0.95 eV"}}}, "known_limit": "Our DFT code often warns that a k-mesh, which is shifted off Γ, lacks the crystal's symmetry. For 107 bulk crystals with that warning, the HSE06 gaps were within 0.1 eV of VASP's. Its effect on the slabs is untested.", "warnings": ["Nothing tests how far the two crystals would react in time, or whether this interface could be grown. Other faces, endings or oxygen contents can give very different values."], "caution": "Some of these results are doubtful; see the notes after them.", "substrate": {"formula": "HfSe3", "space_group": "P2_1/m", "lattice_lengths_A": [5.377, 3.723, 9.495], "face": "(001)", "cells_in_the_ending": 1, "outer_planes_before_relaxing": "Se₂, Hf at 1.6 Å, Se at 2.6 Å", "on_the_relaxed_bare_face": "each element's outermost atom lies at a depth of 0.0 Å for Se and 1.6 Å for Hf", "hse06_gap_eV": 0.83, "r2scan_rvv10_gap_without_spin_orbit_coupling_eV": 0.45, "spin_orbit_coupling_included": true, "bare_ionisation_energy_eV": 5.65, "bare_electron_affinity_eV": 4.82}, "film": {"formula": "KLaO2", "space_group": "R-3m", "lattice_lengths_A": [3.703, 3.703, 18.497], "face": "(10-14)", "cells_in_the_ending": 1, "outer_planes_before_relaxing": "KLaO, O at 0.4 Å, KLaO at 2.8 Å", "on_the_relaxed_bare_face": "each element's outermost atom lies at a depth of 0.0 Å for K, 0.1 Å for O and 0.1 Å for La", "note": "The lattice lengths are the unstrained crystal's, and the bare levels the strained film's.", "hse06_gap_eV": 5.13, "r2scan_rvv10_gap_without_spin_orbit_coupling_eV": 4.18, "spin_orbit_coupling_included": true, "bare_ionisation_energy_eV": 4.58, "bare_electron_affinity_eV": -0.55}, "fit": "3 cells of KLaO₂(10-14) on 4 of HfSe₃(001), with [20-2-1] along [010], in 80.1 Å² and 180 atoms; the film is strained by −0.8% and −3.2% in the plane and +1.8% along its normal", "values": {"valence_offset_eV": 0.15, "conduction_offset_eV": 4.45, "work_of_separation_J_per_m2": 0.35, "shortest_distance_across_A": 3.4, "interface_dipole_eV": -0.92, "alignment": "between types I and II, as the two valence edges are nearly level"}, "standard_errors": {"valence_offset_eV": 0.2, "conduction_offset_eV": 0.2, "interface_dipole_eV": 0.2}, "definitions": {"valence_offset_eV": "The film's valence edge less the substrate's.", "conduction_offset_eV": "The film's conduction edge less the substrate's.", "work_of_separation_J_per_m2": "The energy to part the interface into two relaxed slabs, with the film still strained.", "shortest_distance_across_A": "The shortest distance between an atom of the substrate and one of the film.", "interface_dipole_eV": "How far joining raises the film's levels against the substrate's, from where a common vacuum level puts them.", "standard_errors": "Rough allowances for tied endings, a field in a slab, charge in r²SCAN's bands or a semimetal's gap on the k-mesh. They aren't statistical, and leave out the method's own error."}, "search": ["the learned potential PET-MAD, with D3's dispersion, relaxed 32 placings, and has a work of separation of 0.76 J/m² for this one", "HfSe₃ ends, before relaxing and in one cell of its face, in Se₂, Hf at 1.6 Å, Se at 2.6 Å", "KLaO₂ ends, before relaxing and in one cell of its face, in KLaO, O at 0.4 Å, KLaO at 2.8 Å"], "other_endings": [], "bonding": "shortest distance across 3.40 Å (O–Se, the film's atom first); contacts within 1.17 times their covalent radii and 0.7 Å of both atoms' shortest: K–Se 5.0 per nm² at 3.40–3.64 Å, La–Se 5.0 per nm² at 3.53–3.78 Å", "structure": {"cell_A": [[7.446, 0.0, 0.0], [0.0, 10.753, 0.0], [0.0, 0.0, 57.6]], "symbols": "Se Se Hf Se Se Hf Se Se Se Se Hf Se Se Hf Se Se Se Se Hf Se Se Hf Se Se Se Se Hf Se Se Hf Se Se Se Se Hf Se Se Hf Se Se Se Se Hf Se Se Hf Se Se Se Se Hf Se Se Hf Se Se Se Se Hf Se Se Hf Se Se Se Se Hf Se Se Hf Se Se Se Se Hf Se Se Hf Se Se Se Se Hf Se Se Hf Se Se Se Se Hf Se Se Hf Se Se O K La O O K La O O K La O O K La O O K La O O K La O O K La O O K La O O K La O O K La O O K La O O K La O O K La O O K La O O K La O O K La O O K La O O K La O O K La O O K La O O K La O", "substrate_atoms": 96, "positions_from_the_learned_potential_A": [[0.93, 5.16, 6.59], [0.92, 2.14, 6.61], [2.79, 0.96, 8.21], [2.79, 3.65, 9.2], [0.93, 0.96, 10.18], [0.93, 3.65, 11.17], [2.79, 2.45, 12.76], [2.79, 4.82, 12.8], [0.93, 1.01, 16.01], [0.93, 3.38, 16.04], [2.79, 2.18, 17.64], [2.79, 4.88, 18.61], [0.93, 2.18, 19.6], [0.93, 4.88, 20.58], [2.79, 3.68, 22.18], [2.79, 0.67, 22.21], [0.93, 2.24, 25.42], [0.93, 4.61, 25.45], [2.79, 3.42, 27.05], [2.8, 0.73, 28.05], [0.93, 3.41, 28.99], [0.93, 0.73, 30.05], [2.8, 4.78, 31.55], [2.8, 2.04, 31.55], [0.93, 10.54, 6.59], [0.92, 7.52, 6.61], [2.79, 6.34, 8.21], [2.79, 9.03, 9.2], [0.93, 6.33, 10.18], [0.93, 9.02, 11.17], [2.79, 7.83, 12.76], [2.79, 10.19, 12.8], [0.93, 6.39, 16.01], [0.93, 8.75, 16.04], [2.79, 7.56, 17.64], [2.79, 10.25, 18.61], [0.93, 7.56, 19.6], [0.93, 10.25, 20.58], [2.79, 9.06, 22.18], [2.79, 6.05, 22.21], [0.93, 7.62, 25.42], [0.93, 9.99, 25.45], [2.79, 8.79, 27.05], [2.8, 6.1, 28.06], [0.92, 8.79, 28.99], [0.93, 6.1, 30.05], [2.76, 10.16, 31.56], [2.76, 7.42, 31.56], [4.66, 5.16, 6.59], [4.65, 2.14, 6.61], [6.51, 0.96, 8.21], [6.52, 3.65, 9.2], [4.65, 0.96, 10.18], [4.65, 3.65, 11.17], [6.52, 2.45, 12.76], [6.52, 4.82, 12.8], [4.65, 1.01, 16.01], [4.65, 3.38, 16.04], [6.52, 2.18, 17.64], [6.52, 4.88, 18.61], [4.65, 2.18, 19.6], [4.65, 4.88, 20.58], [6.52, 3.68, 22.18], [6.52, 0.67, 22.21], [4.65, 2.24, 25.42], [4.65, 4.61, 25.45], [6.52, 3.42, 27.05], [6.51, 0.73, 28.06], [4.66, 3.41, 29.0], [4.65, 0.73, 30.06], [6.54, 4.78, 31.58], [6.54, 2.04, 31.58], [4.66, 10.54, 6.59], [4.65, 7.52, 6.61], [6.51, 6.34, 8.21], [6.52, 9.03, 9.2], [4.65, 6.33, 10.18], [4.65, 9.02, 11.17], [6.52, 7.83, 12.76], [6.52, 10.19, 12.8], [4.65, 6.39, 16.01], [4.65, 8.75, 16.04], [6.52, 7.56, 17.64], [6.52, 10.25, 18.61], [4.65, 7.56, 19.6], [4.65, 10.25, 20.58], [6.52, 9.06, 22.18], [6.52, 6.05, 22.21], [4.65, 7.62, 25.42], [4.65, 9.99, 25.45], [6.52, 8.79, 27.05], [6.51, 6.1, 28.06], [4.66, 8.79, 29.0], [4.65, 6.1, 30.07], [6.5, 10.16, 31.61], [6.5, 7.41, 31.61], [2.88, 8.78, 50.89], [0.75, 10.58, 51.01], [4.36, 10.58, 50.82], [6.04, 8.78, 50.62], [4.63, 7.0, 48.45], [2.51, 8.79, 48.17], [6.27, 8.79, 48.23], [0.41, 10.58, 47.96], [6.41, 8.79, 45.74], [4.3, 10.58, 45.52], [0.58, 10.58, 45.52], [2.19, 8.78, 45.3], [0.78, 7.0, 43.06], [6.12, 8.79, 42.84], [2.4, 8.79, 42.84], [4.0, 10.58, 42.62], [2.59, 8.79, 40.38], [0.48, 10.58, 40.16], [4.21, 10.58, 40.16], [5.82, 8.78, 39.94], [4.33, 7.0, 37.8], [2.24, 8.79, 37.45], [5.96, 8.79, 37.42], [0.1, 10.58, 37.23], [6.11, 8.79, 35.12], [4.01, 6.99, 34.54], [0.33, 7.0, 34.76], [1.78, 8.79, 34.86], [2.88, 1.61, 50.89], [0.75, 3.41, 51.01], [4.36, 3.41, 50.82], [6.04, 1.62, 50.62], [4.63, 10.58, 48.45], [2.51, 1.62, 48.17], [6.27, 1.62, 48.23], [0.41, 3.41, 47.96], [6.41, 1.62, 45.74], [4.3, 3.41, 45.52], [0.58, 3.41, 45.52], [2.19, 1.61, 45.3], [0.78, 10.58, 43.06], [6.12, 1.62, 42.84], [2.4, 1.62, 42.84], [4.0, 3.41, 42.62], [2.59, 1.62, 40.38], [0.48, 3.41, 40.16], [4.21, 3.41, 40.16], [5.82, 1.61, 39.94], [4.33, 10.58, 37.8], [2.24, 1.63, 37.43], [5.95, 1.62, 37.42], [0.09, 3.41, 37.21], [6.1, 1.62, 35.12], [4.01, 10.6, 34.55], [0.33, 10.59, 34.76], [1.76, 1.63, 34.86], [2.88, 5.2, 50.89], [0.75, 7.0, 51.01], [4.36, 7.0, 50.82], [6.04, 5.2, 50.62], [4.63, 3.41, 48.45], [2.51, 5.21, 48.17], [6.27, 5.2, 48.23], [0.41, 6.99, 47.96], [6.41, 5.2, 45.74], [4.3, 7.0, 45.52], [0.58, 6.99, 45.52], [2.19, 5.2, 45.3], [0.78, 3.41, 43.06], [6.12, 5.21, 42.84], [2.4, 5.2, 42.84], [4.0, 6.99, 42.62], [2.59, 5.2, 40.38], [0.48, 7.0, 40.16], [4.21, 6.99, 40.16], [5.82, 5.2, 39.94], [4.33, 3.41, 37.8], [2.24, 5.19, 37.43], [5.96, 5.2, 37.42], [0.1, 7.0, 37.23], [6.1, 5.21, 35.12], [3.99, 3.42, 34.45], [0.3, 3.41, 34.72], [1.76, 5.19, 34.86]], "relaxed_positions_A": [[0.93, 5.16, 6.59], [0.92, 2.14, 6.61], [2.79, 0.96, 8.21], [2.79, 3.65, 9.2], [0.93, 0.96, 10.18], [0.93, 3.65, 11.17], [2.79, 2.45, 12.76], [2.79, 4.82, 12.8], [0.93, 1.01, 16.01], [0.93, 3.38, 16.04], [2.79, 2.18, 17.64], [2.79, 4.88, 18.61], [0.93, 2.18, 19.6], [0.93, 4.88, 20.58], [2.79, 3.68, 22.18], [2.79, 0.67, 22.21], [0.93, 2.24, 25.42], [0.93, 4.61, 25.45], [2.79, 3.42, 27.05], [2.79, 0.73, 28.04], [0.93, 3.42, 29.02], [0.92, 0.73, 30.0], [2.82, 4.92, 31.6], [2.81, 1.92, 31.6], [0.93, 10.54, 6.59], [0.92, 7.52, 6.61], [2.79, 6.34, 8.21], [2.79, 9.03, 9.2], [0.93, 6.33, 10.18], [0.93, 9.02, 11.17], [2.79, 7.83, 12.76], [2.79, 10.19, 12.8], [0.93, 6.39, 16.01], [0.93, 8.75, 16.04], [2.79, 7.56, 17.64], [2.79, 10.25, 18.61], [0.93, 7.56, 19.6], [0.93, 10.25, 20.58], [2.79, 9.06, 22.18], [2.79, 6.05, 22.21], [0.93, 7.62, 25.42], [0.93, 9.99, 25.45], [2.79, 8.79, 27.05], [2.79, 6.11, 28.04], [0.93, 8.79, 29.02], [0.92, 6.1, 30.0], [2.76, 10.29, 31.63], [2.75, 7.29, 31.63], [4.66, 5.16, 6.59], [4.65, 2.14, 6.61], [6.51, 0.96, 8.21], [6.52, 3.65, 9.2], [4.65, 0.96, 10.18], [4.65, 3.65, 11.17], [6.52, 2.45, 12.76], [6.52, 4.82, 12.8], [4.65, 1.01, 16.01], [4.65, 3.38, 16.04], [6.52, 2.18, 17.64], [6.52, 4.88, 18.61], [4.65, 2.18, 19.6], [4.65, 4.88, 20.58], [6.52, 3.68, 22.18], [6.52, 0.67, 22.21], [4.65, 2.24, 25.42], [4.65, 4.61, 25.45], [6.52, 3.42, 27.05], [6.51, 0.73, 28.03], [4.66, 3.42, 29.02], [4.66, 0.73, 30.01], [6.54, 4.89, 31.6], [6.54, 1.94, 31.6], [4.66, 10.54, 6.59], [4.65, 7.52, 6.61], [6.51, 6.34, 8.21], [6.52, 9.03, 9.2], [4.65, 6.33, 10.18], [4.65, 9.02, 11.17], [6.52, 7.83, 12.76], [6.52, 10.19, 12.8], [4.65, 6.39, 16.01], [4.65, 8.75, 16.04], [6.52, 7.56, 17.64], [6.52, 10.25, 18.61], [4.65, 7.56, 19.6], [4.65, 10.25, 20.58], [6.52, 9.06, 22.18], [6.52, 6.05, 22.21], [4.65, 7.62, 25.42], [4.65, 9.99, 25.45], [6.52, 8.79, 27.05], [6.51, 6.11, 28.03], [4.65, 8.79, 29.02], [4.66, 6.11, 30.0], [6.49, 10.26, 31.62], [6.49, 7.32, 31.62], [2.81, 8.79, 50.93], [0.68, 10.59, 51.06], [4.3, 10.58, 50.87], [5.97, 8.79, 50.67], [4.56, 7.0, 48.5], [2.44, 8.79, 48.22], [6.2, 8.79, 48.28], [0.34, 10.58, 48.01], [6.34, 8.79, 45.79], [4.23, 10.59, 45.57], [0.51, 10.58, 45.57], [2.12, 8.79, 45.35], [0.71, 7.0, 43.11], [6.05, 8.79, 42.89], [2.33, 8.79, 42.89], [3.94, 10.58, 42.67], [2.53, 8.79, 40.42], [0.42, 10.59, 40.21], [4.14, 10.58, 40.21], [5.75, 8.79, 39.99], [4.33, 7.0, 37.74], [2.22, 8.79, 37.54], [5.93, 8.79, 37.5], [0.12, 10.58, 37.24], [6.15, 8.79, 35.11], [4.02, 7.0, 34.77], [0.35, 7.0, 34.88], [1.85, 8.79, 34.87], [2.81, 1.62, 50.93], [0.68, 3.42, 51.06], [4.3, 3.42, 50.87], [5.97, 1.62, 50.67], [4.56, 10.58, 48.5], [2.44, 1.62, 48.22], [6.2, 1.62, 48.28], [0.34, 3.41, 48.01], [6.34, 1.62, 45.79], [4.23, 3.42, 45.57], [0.51, 3.41, 45.57], [2.12, 1.62, 45.35], [0.71, 10.58, 43.11], [6.05, 1.63, 42.89], [2.33, 1.62, 42.89], [3.94, 3.41, 42.67], [2.53, 1.62, 40.42], [0.42, 3.42, 40.21], [4.14, 3.41, 40.21], [5.75, 1.62, 39.99], [4.33, 10.58, 37.74], [2.22, 1.63, 37.53], [5.92, 1.62, 37.49], [0.11, 3.41, 37.21], [6.13, 1.62, 35.1], [4.02, 10.58, 34.77], [0.35, 10.58, 34.88], [1.84, 1.63, 34.85], [2.81, 5.2, 50.93], [0.68, 7.0, 51.06], [4.3, 7.0, 50.87], [5.97, 5.2, 50.67], [4.56, 3.42, 48.5], [2.44, 5.21, 48.22], [6.2, 5.21, 48.28], [0.34, 7.0, 48.01], [6.34, 5.21, 45.79], [4.23, 7.0, 45.57], [0.51, 7.0, 45.57], [2.12, 5.2, 45.35], [0.71, 3.42, 43.11], [6.05, 5.21, 42.89], [2.33, 5.21, 42.89], [3.94, 6.99, 42.67], [2.53, 5.21, 40.42], [0.42, 7.0, 40.21], [4.14, 7.0, 40.21], [5.75, 5.2, 39.99], [4.33, 3.41, 37.75], [2.22, 5.2, 37.53], [5.92, 5.2, 37.49], [0.12, 6.99, 37.23], [6.13, 5.21, 35.1], [4.0, 3.41, 34.7], [0.33, 3.41, 34.86], [1.84, 5.2, 34.84]], "largest_force_eV_per_A": 0.043}, "notes_on_the_results": {"warnings": ["In r²SCAN's narrower gaps the two crystals' bands overlap, so charge that passes between them may make the offsets too small."]}, "run_times": ["structure search with the learned potential PET-MAD and D3 (180 atoms): 252 s on 16 vCPUs (AMD EPYC).", "r²SCAN+rVV10 potentials and edges of a bulk crystal in our DFT code, 2 runs (4 to 8 atoms): 4 to 6 s each on 16 vCPUs (AMD EPYC).", "HSE06 band edges of a bulk crystal in our DFT code, 2 runs (4 to 8 atoms): 6 to 15 s each on 16 vCPUs (AMD EPYC).", "r²SCAN+rVV10 relaxation of a slab in our DFT code, 3 runs (84 to 180 atoms): 66 to 2,652 s each on 16 vCPUs (AMD EPYC, Intel Xeon).", "r²SCAN+rVV10 single point of a slab in our DFT code, 3 runs (84 to 180 atoms): 47 to 940 s each on 16 vCPUs (AMD EPYC, Intel Xeon)."]}